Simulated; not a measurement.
{"formula": "Gd3Al4CmO12", "space_group": "Pm", "property": "magnetic ground state among collinear orders", "method": {"name": "r²SCAN", "program": "dft", "known_error": "On compounds of Ce, Yb and the actinides in our tests, it told rightly whether a magnet has a net moment or is an antiferromagnet in 29 of 41, and gave moments to 30 of 43 that have no magnetic order."}, "notes": ["The moments are spins alone, and a site's is that within a sphere whose radius is about 0.4 of its atom's shortest bond.", "A label such as Gd1 counts that element's sites, in the structure's order.", "The values with spin–orbit coupling rest on a further run, with no atom moved and the spins started along c. All the others leave it out.", "Nearly all the compounds of Cm from which the hull is built are copies of like elements' compounds, so a missing competing phase is likelier than usual.", "The gap in r²SCAN is typically 20 to 30% too narrow, by our tests.", "With spin–orbit coupling a gap in r²SCAN is usually too narrow, so it needn't be nearer the real one than the gap without."], "caution": "Some of these results are doubtful; see the notes after them.", "values": {"magnetic_order": "ferrimagnetic", "kind_of_order_is_decided_in_this_method": true, "net_moment_μB_per_formula_unit": 0.0, "site_moments_μB": {"Gd1": 6.87, "Gd2": -6.87, "Gd3": 6.86, "Cm": -6.4}, "with_spin_orbit": {"sizes_of_spin_moments_μB": {"Gd": 6.83, "Cm": 6.22}, "net_spin_moment_μB_per_formula_unit": 0.14}, "without_it_on_the_same_k_points": {"sizes_of_spin_moments_μB": {"Gd": 6.87, "Cm": 6.4}, "net_spin_moment_μB_per_formula_unit": 0.0}, "list_of_orders": [{"order": "the ground state's order (spins opposed in none of the Cm–Cm pairs at 5.27 Å, none at 5.31 Å, none at 7.47 Å, all of the Gd1–Gd2 pairs at 3.67 Å and all of the Cm–Gd3 pairs at 3.66 Å)", "energy_meV_per_magnetic_atom": -4.1}, {"order": "spins opposed in none of the Cm–Cm pairs at 5.27 Å, none at 5.31 Å, 1/3 at 7.47 Å, all of the Gd1–Gd2 pairs at 3.67 Å and all of the Cm–Gd3 pairs at 3.66 Å", "energy_meV_per_magnetic_atom": -3.2}, {"order": "Cm opposed to Gd (spins opposed in none of the Cm–Cm pairs at 5.27 Å, none at 5.31 Å, none at 7.47 Å, none of the Gd1–Gd2 pairs at 3.67 Å and all of the Cm–Gd3 pairs at 3.66 Å)", "energy_meV_per_magnetic_atom": -2.7}, {"order": "spins opposed in all of the Cm–Cm pairs at 5.27 Å, all at 5.31 Å, none at 7.47 Å, all of the Gd1–Gd2 pairs at 3.67 Å and none of the Cm–Gd3 pairs at 3.66 Å", "energy_meV_per_magnetic_atom": -2.4}, {"order": "parallel spins", "energy_meV_per_magnetic_atom": 0}]}, "structure": {"cell": {"a": 5.266, "b": 7.464, "c": 5.308, "beta": 90.09}, "sites": [["Gd", "1a", 0, 0, 0], ["Gd", "1a", 0.484, 0, 0.4984], ["Gd", "1b", 0.5, 0.5, 0.4248], ["Al", "2c", 0.4914, 0.2487, 0.9618], ["Al", "2c", 0.9912, 0.2488, 0.4625], ["Cm", "1b", 0.9829, 0.5, 0.9295], ["O", "1a", 0.5655, 0, 0.9457], ["O", "1a", 0.9184, 0, 0.4489], ["O", "1b", 0.0647, 0.5, 0.4712], ["O", "1b", 0.4246, 0.5, 0.9778], ["O", "2c", 0.2092, 0.21, 0.7446], ["O", "2c", 0.2729, 0.2101, 0.2441], ["O", "2c", 0.7074, 0.2882, 0.6775], ["O", "2c", 0.7714, 0.285, 0.1815]], "relaxed_in": "r²SCAN", "starting_structure": "a guess, made by putting other elements into another crystal's structure, with its cell estimated from like compounds, by learned potentials and a fit to DFT's volumes"}, "ground_state": {"method": "r²SCAN", "program": "dft", "energy_above_hull_meV_per_atom": 2}, "notes_on_the_results": {"notes": ["By their coarse meshes of k-points, the list's energies can be several meV off.", "Gd spins are opposed in all of the Gd1–Gd2 pairs at 3.67 Å and in all at 3.69 Å. The pairs of Cm spins that O bridges at over 140° are Cm–O–Cm at 5.27 Å (169°) and 5.31 Å (161°).", "This is the lowest state found from 37 collinear starts. The list's distances and energies, per Gd or Cm atom, are from rougher runs with fewer k-points, on the structure relaxed from parallel spins. With the full k-points, and relaxed only where that promised a gain, this state lies 4.1 meV per Gd or Cm atom below parallel spins. Relaxing this order promised next to no gain, so its structure is the one to which the parallel start relaxed. The list leaves out further states, from −2.6 up."]}}